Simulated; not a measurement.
{"property": "segregation of a dopant, solute or vacancy to a planar fault", "host": "SiC", "host_structure": "zinc-blende", "fault": "antiphase boundary on (1 1 0)", "guest": "Sn on a site of Si, neutral", "series": ["Guests on sites of Si at the antiphase boundary on (1 1 0) in zinc-blende SiC"], "definition": "A segregation energy is that of the cell with the guest at a site, less that with it at the reference, 8.5 Å from the fault's middle. A negative one means that the fault binds the guest. The two elements change places across the boundary, so that as built like atoms bond, as many of each. As the clean fault relaxed, its two sides moved 0.4 Å sideways from the ideal structure's. The record is for this charge alone, which needn't be the stable one.", "method": "r²SCAN, with plane waves and PAW, in a fixed periodic cell of 352 sites, in which the faults lie 17 Å apart and the guest 10.7 Å from its images. The learned potential PET-MAD, which knows no charge, relaxed 23 starts, with the guest or its neighbours pushed off each site. r²SCAN relaxed every atom, from each ideal site, shaken and without symmetry. The plane waves faded out smoothly about a cutoff of 390 eV, with Gaussian smearing of 0.01 eV, and energies are taken to zero width. The k-mesh was 2×2×1, shifted off Γ. The DFT code's search for lower electronic states ran on each final structure, and included magnetic ones. HSE06 and PBEsol repeated the main sites as single points on r²SCAN's structures, at 390 and 390 eV. The structures were scaled by 1.000 for PBEsol, which brings the pure host to that functional's own volume. There is no spin–orbit coupling, and no vibration or temperature. Neighbours are listed out to 2.30 Å, or to 1.22 times the nearest one's distance if that is more.", "known_errors": "No segregation energy has been checked against a measurement. Wider or longer cells moved ten guests' energies by 0.003 eV (3%) on average, and at most by 0.019. A search with about three times the starts, and harder shakes, changed one of 32 cases drawn at random by over 0.01 eV: an interstitial H, by 0.08. None of those guests had a lone pair.", "doubts": ["Some of these results are doubtful; see the notes after them."], "segregation_energy_on_the_site_nearest_the_fault's_middle_eV": {"r2SCAN": -0.024, "HSE06": -0.029, "PBEsol": -0.091}, "agreement": "The methods agree on the sign. They span 0.067, or 140% of their mean size.", "lowest_site_near_the_fault": {"height_ang": -2.32, "segregation_energy_eV": {"r2SCAN": -0.213, "HSE06": -0.208, "PBEsol": -0.199}}, "sites": [{"height_ang": -0.87, "segregation_energy_eV": {"r2SCAN": -0.024, "HSE06": -0.029, "PBEsol": -0.091}, "r2SCAN": {"without_the_guest": {"neighbours_ang": "1 C at 1.869, 2 C at 1.894, 1 Si at 2.290"}, "neighbours_ang": "1 C at 2.082, 2 C at 2.103, 1 Si at 2.403", "move_off_the_site_ang": 0.04, "gap_on_a_mesh_that_misses_the_band_edges_eV": 1.35}}, {"height_ang": -2.32, "segregation_energy_eV": {"r2SCAN": -0.213, "HSE06": -0.208, "PBEsol": -0.199}, "r2SCAN": {"without_the_guest": {"neighbours_ang": "2 C at 1.884, 1 C at 1.900, 1 C at 1.925"}, "neighbours_ang": "2 C at 2.096, 1 C at 2.108, 1 C at 2.138", "move_off_the_site_ang": 0.04, "gap_on_a_mesh_that_misses_the_band_edges_eV": 1.34}}, {"height_ang": -3.91, "segregation_energy_eV": {"r2SCAN": 0.192}, "r2SCAN": {"without_the_guest": {"neighbours_ang": "1 C at 1.866, 1 C at 1.881, 2 C at 1.886"}, "neighbours_ang": "2 C at 2.083, 2 C at 2.087", "move_off_the_site_ang": 0.01, "gap_on_a_mesh_that_misses_the_band_edges_eV": 1.35}}, {"height_ang": -5.43, "segregation_energy_eV": {"r2SCAN": -0.051}, "r2SCAN": {"without_the_guest": {"neighbours_ang": "2 C at 1.886, 1 C at 1.891, 1 C at 1.899"}, "neighbours_ang": "2 C at 2.088, 1 C at 2.096, 1 C at 2.102", "move_off_the_site_ang": 0.01, "gap_on_a_mesh_that_misses_the_band_edges_eV": 1.37}}, {"height_ang": -6.98, "segregation_energy_eV": {"r2SCAN": 0.091}, "r2SCAN": {"without_the_guest": {"neighbours_ang": "2 C at 1.882, 2 C at 1.887"}, "neighbours_ang": "4 C at 2.087", "move_off_the_site_ang": 0.0, "gap_on_a_mesh_that_misses_the_band_edges_eV": 1.37}}, {"height_ang": 8.52, "role": "the reference", "stands_at_eV": 0.0, "r2SCAN": {"without_the_guest": {"neighbours_ang": "4 C at 1.888"}, "neighbours_ang": "2 C at 2.088, 2 C at 2.094", "move_off_the_site_ang": 0.0, "gap_on_a_mesh_that_misses_the_band_edges_eV": 1.37}}], "relaxation_volume_at_the_reference_from_the_cell's_pressure_r2SCAN_ang3": 9.6, "clean_fault_r2SCAN": {"energy_mJ_per_m2": 2265, "expansion_along_the_normal_ang": 0.091, "volume_for_each_site_ang3": 10.39}, "perfect_crystal_r2SCAN": {"space_group": "F-43m (216)", "unstrained_cell_to_which_the_indices_refer": {"a_ang": 4.356, "b_ang": 4.356, "c_ang": 4.356, "alpha": 90.0, "beta": 90.0, "gamma": 90.0}, "bulk_modulus_at_fixed_shape_and_sites_GPa": 227, "unstrained_gap_eV": 1.72}, "structures_r2SCAN": {"about": "The atoms are those nearest the guest, in Å from it, with z along the fault's normal.", "cell_ang": [[6.161, -8.713, 0.0], [6.161, 8.713, 0.0], [0.0, 0.0, 34.066]], "at_a_height_of_-0.87_ang": ["Sn 0.000 0.000 0.000", "C 0.001 -1.174 -1.720", "C -1.687 1.250 0.123", "C 1.687 1.250 0.122", "Si 0.000 -1.544 1.841", "C -1.559 1.852 1.622", "C 1.558 1.852 1.622", "Si -1.550 -2.161 -1.514", "Si 1.552 -2.161 -1.514", "Si 0.001 0.030 -3.106", "Si 3.115 0.052 -0.020", "Si -3.115 0.052 -0.020", "Si -1.563 2.257 -1.478", "Si 1.564 2.258 -1.478", "C 0.000 -0.368 3.285", "Si 0.000 2.927 1.737", "C -1.557 -2.571 1.614", "C 1.556 -2.572 1.614"], "at_the_reference": ["Sn 0.000 0.000 0.000", "C 1.702 -1.210 0.000", "C -1.702 -1.210 0.000", "C 0.000 1.199 -1.717", "C 0.000 1.199 1.717", "Si 3.123 -0.016 0.000", "Si -3.123 -0.016 0.000", "Si 1.555 2.206 -1.575", "Si 1.555 2.206 1.575", "Si -1.555 2.206 -1.575", "Si -1.555 2.206 1.575", "Si 1.570 -2.214 -1.556", "Si 1.570 -2.214 1.556", "Si -1.570 -2.214 -1.556", "Si -1.570 -2.214 1.556", "Si 0.000 0.005 -3.145", "Si 0.000 0.005 3.145"]}, "notes_on_the_results": {"doubts": ["The two farthest sites differ by 0.091 eV, or 43% of the largest energy near the fault, so the reference is that uncertain."]}, "run_times": ["r²SCAN relaxation of the perfect crystal, in the DFT code (2 atoms): 8 s on 8 vCPUs (AMD EPYC).", "a search of a boundary's structures on the learned potential PET-MAD (44 atoms): 53 s on 16 vCPUs (Intel Xeon).", "r²SCAN relaxation of a fault, with single points of it and of the perfect crystal, in the DFT code (44 atoms): 201 s on 16 vCPUs (AMD EPYC).", "a search of a guest's sites and forms on the learned potential PET-MAD (352 atoms): 215 s on 16 vCPUs (AMD EPYC).", "r²SCAN runs of the wide cell without a guest, in the DFT code, 2 runs (352 atoms): 25 to 88 s each on 16 vCPUs (AMD EPYC, Intel Xeon).", "r²SCAN relaxation and single point of a guest at one site, in the DFT code, 6 runs (352 atoms): 264 to 619 s each on 16 vCPUs (AMD EPYC, Intel Xeon).", "HSE06 single points on r²SCAN's structures, in the DFT code (352 atoms): 2,133 s on 32 vCPUs (AMD EPYC 9755).", "PBEsol search for the perfect crystal's volume, in the DFT code (2 atoms): 3 s on 8 vCPUs (AMD EPYC).", "PBEsol single points on r²SCAN's structures, in the DFT code, 3 runs (352 atoms): 226 to 331 s each on 16 vCPUs (AMD EPYC, Intel Xeon)."]}